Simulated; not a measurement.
{"formula": "GePTe", "space_group": "Pnna", "property": "orbital make-up of the electronic states", "method": {"name": "r²SCAN+rVV10, with Löwdin's projections of the states", "program": "our DFT code", "known_error": "In our tests on 61 crystals, our DFT code and VASP agreed within 0.05 eV on a centre and 1 point on a share nine times in ten, but another choice of orbitals often changes a share by 10 to 60% of itself, and typically moves a centre by 0.1 eV, or by 0.3 for an early metal's d and 0.7 for a metal's p."}, "notes": ["Our DFT code projects the states on free atoms' orbitals, made orthogonal by Löwdin's method, and our own script averages over energy, so counts and shares are approximate.", "A shell's centre is the mean energy of the middle 80% of its filled states, over all its element's atoms, and its marks are the means around their 10% and 90% points. Its count includes its share of the bonds, so a formally empty shell has one too.", "Energies are from the valence-band top, and states are counted down to −17 eV. A shell may have gaps between its marks, so its centre is a mean and needn't be a level. Weight in a distant band can pull a mark far out, and the centre too.", "The shares of the highest filled and the lowest empty state are means over any states that are degenerate with them. Those within 0.3 eV can differ, since a flatter band nearby can outweigh that state.", "The rest of the states lies in shells that aren't named, such as most elements' outer s, or in no orbital, as between the atoms.", "These states are calculated without spin–orbit coupling, which would split Te 5p.", "The remaining notes are on the crystal's structure and ground state.", "Without spin–orbit coupling, a narrow gap in r²SCAN+rVV10 of a compound of Sb, Te, Hg or Tl can be too wide as well as too narrow."], "caution": "The crystal's structure or ground state is in some doubt; see the notes after the results.", "structure": {"cell": {"a": 5.113, "b": 10.127, "c": 13.386}, "sites": [["Ge", "4c", 0.25, 0, 0.2173], ["Ge", "4d", 0.7279, 0.25, 0.25], ["P", "8e", 0.0811, 0.5685, 0.8321], ["Te", "8e", 0.068, 0.6801, 0.3981]], "relaxed_in": "r²SCAN+rVV10", "starting_structure": "a guess, made by putting other elements into a known structure and scaling its cell"}, "values": {"filled_shells": {"Ge 4s": {"electrons_per_atom": 1.4, "centre_eV": -9.25, "lower_mark_eV": -13.2, "upper_mark_eV": -4.8}, "Ge 4p": {"electrons_per_atom": 2.5, "centre_eV": -4.65, "lower_mark_eV": null, "upper_mark_eV": -1.5}, "P 3p": {"electrons_per_atom": 3.4, "centre_eV": -3.29, "lower_mark_eV": -8.6, "upper_mark_eV": -0.9}, "Te 5s": {"electrons_per_atom": 1.8, "centre_eV": -10.62, "lower_mark_eV": -12.4, "upper_mark_eV": -5.5}, "Te 5p": {"electrons_per_atom": 4.2, "centre_eV": -2.21, "lower_mark_eV": -5.5, "upper_mark_eV": -0.4}}, "shares_within_0.3_eV_of_the_valence_band_top_percent": {"Te 5p": 63, "P 3p": 24, "Ge 4p": 5, "Ge 4s": 1, "Te 5s": 1, "the rest": 5}, "shares_within_0.3_eV_of_the_conduction_band_bottom_percent": {"Te 5p": 28, "P 3p": 25, "Ge 4s": 24, "Ge 4p": 13, "Te 5s": 1, "the rest": 8}, "shares_of_the_highest_filled_state_percent": {"Te 5p": 68, "P 3p": 21, "Ge 4p": 4, "Ge 4s": 2, "Te 5s": 1, "the rest": 5}, "shares_of_the_lowest_empty_state_percent": {"Te 5p": 30, "P 3p": 24, "Ge 4s": 22, "Ge 4p": 16, "Te 5s": 1, "the rest": 6}}, "ground_state": {"method": "r²SCAN+rVV10", "program": "our DFT code", "energy_above_hull_meV_per_atom": 45, "magnetic_order": "none"}, "notes_on_the_results": {"notes": ["Part of Ge 4p lies far down, among the s bands, which pull its lower mark down to −11.4 eV, so that isn't given as a value.", "The remaining notes are on the crystal's structure and ground state.", "The crystal's relaxation moved far from the starting structure."]}, "run_times": {"this_property": ["Our DFT code, r²SCAN+rVV10 single point with density of states (24 atoms, 45 k-points, 330-point k-mesh for the density of states): 39 s on 16 vCPUs (AMD EPYC)."]}}